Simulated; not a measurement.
{"formula": "La2Ni15Ag2", "space_group": "R-3m", "property": "orbital make-up of the electronic states", "method": {"name": "r²SCAN, with Löwdin's projections of the states", "program": "our DFT code", "known_error": "In our tests on 61 crystals, our DFT code and VASP agreed within 0.05 eV on a centre and 1 point on a share nine times in ten, but another choice of orbitals often changes a share by 10 to 60% of itself, and typically moves a centre by 0.1 eV, or by 0.3 for an early metal's d and 0.7 for a metal's p."}, "notes": ["Our DFT code projects the states on free atoms' orbitals, made orthogonal by Löwdin's method, and our own script averages over energy, so counts and shares are approximate.", "A shell's centre is the mean energy of the middle 80% of its filled states, over all its element's atoms, and its marks are the means around their 10% and 90% points. Its count includes its share of the bonds, so a formally empty shell has one too.", "Energies are from the Fermi level, and states are counted down to −12 eV, or −17 for La 5d. A shell may have gaps between its marks, so its centre is a mean and needn't be a level. Weight in a distant band can pull a mark far out, and the centre too.", "Densities of states are of both spins, and are converged to about 5%, except beside narrow peaks and in dips. Those at the Fermi level are averaged over about 0.1 eV, so beside a steep edge they take in its tail.", "The rest of the states lies in shells that aren't named, such as most elements' outer s, or in no orbital, as between the atoms. Most metals' empty p shells aren't projected on, so their neighbours' counts and shares take in part of that weight.", "The d shell of La is wide enough to take in part of the neighbours' states, so its weight in the filled states and at the Fermi level can be too high.", "The f shell of La is empty in the free atom, so its count is mixed in from other states, and its weight in the filled states and at the Fermi level depends much on the projection.", "The remaining notes are on the crystal's structure and ground state.", "r²SCAN can give a metal moments that are too large, or that the real one lacks, and can choose the wrong order."], "structure": {"cell": {"a": 8.496, "c": 12.2}, "sites": [["La", "6c", 0, 0, 0.348], ["Ni", "9d", 0.5, 0, 0.5], ["Ni", "18f", 0.2967, 0, 0], ["Ni", "18h", 0.1677, 0.8323, 0.1772], ["Ag", "6c", 0, 0, 0.1041]], "relaxed_in": "r²SCAN", "starting_structure": "a guess, made by putting other elements into a known structure and scaling its cell"}, "values": {"filled_shells": {"La 5d": {"electrons_per_atom": 2.5, "centre_eV": -2.88, "lower_mark_eV": -5.4, "upper_mark_eV": -1.0}, "La 4f": {"electrons_per_atom": 0.2, "centre_eV": -1.86, "lower_mark_eV": -3.8, "upper_mark_eV": -0.5}, "Ni 3d": {"electrons_per_atom": 8.8, "centre_eV": -1.89, "lower_mark_eV": -3.5, "upper_mark_eV": -0.6}, "Ag 4d": {"electrons_per_atom": 9.8, "centre_eV": -5.45, "lower_mark_eV": -6.3, "upper_mark_eV": -2.9}}, "states_at_the_fermi_level_per_eV_per_atom": 1.08, "mean_states_per_eV_per_atom_in_ranges_from_the_fermi_level": {"−1.5 to 0 eV": 2.02, "−0.3 to 0 eV": 1.06, "0 to 0.3 eV": 0.8, "0 to 1.5 eV": 0.57}, "shares_at_the_fermi_level_percent": {"Ni 3d": 86, "La 5d": 3, "Ag 4d": 1, "the rest": 10}, "states_at_the_fermi_level_per_eV_per_atom_of_its_element": {"La 5d": 0.26, "La 4f": 0.048, "Ni 3d": 1.18, "Ag 4d": 0.1}}, "ground_state": {"method": "r²SCAN", "program": "our DFT code", "energy_above_hull_meV_per_atom": 84, "magnetic_order": "ferromagnetic"}, "notes_on_the_results": {"notes": ["Within 1.5 eV of the Fermi level the density of states, per eV and atom and averaged over about 0.1 eV, is highest (2.64) at −1.30 eV. Within 1.5 eV of the Fermi level it is lowest (0.35) at +1.00 eV."]}, "run_times": {"this_property": ["Our DFT code, r²SCAN single point with density of states (19 atoms, 6×6×6 k-mesh, 11×11×11 k-mesh for the density of states, spin-polarised): 5.1 min on 16 vCPUs (Intel Xeon)."]}}